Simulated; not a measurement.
{"series": "Thermal ALD from Ni(CH2CHCH2)2 and Si3H8", "what_changes": "the film or its face", "about": "These values are gathered from the members' own records, and the series may have further members that aren't given here. A pair of members is compared in the methods that have both. The methods disagree on it if two put it in opposite orders, each by more than any stated margin, and it's otherwise too close to tell if one is within that margin. Signs are counted likewise. A percentage is null where the mean size is within the margin. Agreement between methods doesn't show that they're right.", "quantities": [{"quantity": "the lowest temperature at which the film grows, limited or not, in K", "methods_and_checks": ["Our own mean-field simulations of thermal ALD on one face of the film, every 25 °C from 50 to 650 °C, with rate constants from plane-wave DFT: rev-vdW-DF2's structures and vibrations, and each functional's single points. Doses are 10 Pa of the precursor for 2 s and 100 Pa of each co-reactant for 10 s. optB88-vdW is close kin to rev-vdW-DF2, and RPBE has no dispersion, which can give a molecule a false barrier to landing. The model has only the film's own surface and buries free carbon only where a quantity says so, so it can miss the decomposition that ends a real window. It assumes that by-products never return, so that an uphill cycle can run, that a dose of Si or B limits itself, and that just one layer of a compound film can react in a cycle, and mixes freely. It also assumes that H and a co-reactant's own species don't crowd the precursor's, though in DFT's layers they do. Many windows rest on that, so a note gives rev-vdW-DF2's value with shared crowding where it differs. Each cycle has its own list of steps, whose choice can change a carbon-bearing precursor's growth hundreds of times, and decide whether there is any. A full layer can jam, since a step's products need their whole size in it, which can give a false lack of growth. Growth can be very sensitive to those sizes: making one residue 7% smaller cut one cycle's a hundredfold, and giving fragments that differ only in H their own sizes, in place of one, moved some onsets by over 200 K, in several functionals alike. Growth counts as the film's where it's near its composition, the precursor doesn't go on depositing with its residues, and no one foreign solid stays favoured, with over one atom a nm² of its foreign elements on the face, through all the doses (in unlimited growth, the precursor's) of the last cycle, or of most of the last ones where they swing. One usually is after some dose, so a real film may be impure. Growth doesn't count as self-limited where a longer dose of the precursor, or of a co-reactant with Al or Zn, was found to raise the deposit steeply, to several layers. All four functionals put every checked deposition from a halide, a carbonyl or RuO4 too far uphill, by about half of its enthalpy's mean size, so a lack of growth, or etching, may be false even where they agree. This model missed our pass mark against published processes (70% of each outcome right, and temperatures within 50 K, better than guessing their median and 75% in order). So did an earlier version, whose cases guided its changes. It ran at its own doses, on flat faces, and is fitted to no case, but wasn't built blind to any. Growth counted, self-limited or not, at any temperature that the paper tried, unless one foreign solid stayed favoured. The figures are rev-vdW-DF2's. Its new cases are too few for a pass. Of 6 processes that grew the metal, it grew it in 3, but all of those are just old cases with one more dose. In 6 that grew an oxide or a nitride, it grew no metal, but nothing else either. For 7 precursors, its temperatures of decomposition were a mean 219 K from the published ones (42% of the absolute temperature; +162 K with its sign), or 120 K (23%; +40 K) if their carbon can become graphite, against 85 K for guessing their median. Many of the published ones are only upper bounds, and one is disputed. On the old cases, which are no test of the changes, it grew the metal in 19 of the 24 that did (RPBE in 4, and rev-vdW-DF2 in 2 if every adsorbate crowds every other), and wrongly in 3 of the 11 that didn't. It was off by 78 K (16%; +58 K) in 18 lowest reported temperatures of growth, against 47 K for guessing, and by 267 K (50%; +255 K) in 8 of decomposition, or 126 K (24%; +37 K) with graphite, against 86 K. Temperatures outside 50 to 650 °C count as those ends, and without graphite 9 of the 15 precursors didn't decompose below 650 °C. Most of the processes that grew the metal burn the ligands of Ru, Rh or Ir, and none confirms the model's growth from a chloride, or of a silicide or an aluminide. The model also missed our pass mark on published processes for Co, Cu, Ni, Pt, W and four nitrides, with no silicide or aluminide among them. They were listed beforehand, but the model was then changed after runs on closely related cycles, and a few weren't calculated. In rev-vdW-DF2 it grew the metal in 13 of 15 that did (7 if every adsorbate crowds every other, and 4 in RPBE), though two of those were only a Cu precursor's own decomposition. The count stayed at 13 until more of nitrogen's steps were added, which made it 14, but that came after these results had been seen, so the gain is no test. It grew the metal in just 2 of 12 more that had been set aside as poorer tests. It grew a conducting nitride in 2 of 10 that did, and only from 450 °C. Of 28 that gave an oxide, another nitride or nothing, it wrongly grew the conductor in 11 (4 with that crowding), and nothing in 14. With O₂ or O₃ as the only co-reactant, all 12 processes of Co, Cu, Ni and W really gave oxides, but it gave the metal in 7. It was off by a mean 122 K (23% of the absolute temperature; +89 K with its sign) in 11 lowest reported temperatures of growth, most of all on the nitrides, against 79 K for guessing their median. In 11 temperatures of decomposition, many only bounds and none on Cu or Ni, it was off by 264 K (51%; +264 K), or 135 K (26%; +84 K) with graphite, against 66 K. Those figures count as 650 °C the 2 that didn't grow below that, and the 7 that didn't decompose (1 with graphite)."], "members": [{"member": "NiSi(010)", "note": "None up to 923 K in rev-vdW-DF2, r²SCAN+rVV10 and optB88-vdW. The cycles already deposit from 323 K in rev-vdW-DF2 (solid SiC), 373 K in r²SCAN+rVV10 (solid SiC) and 348 K in optB88-vdW (solid SiC), and only the favouring of that solid keeps this from counting. How much of it would form wasn't calculated. At 75 °C in RPBE the deposit's ratio of Si to Ni is over an eighth off 1, so some or all of it is another silicide or the metal, though it counts as NiSi. Any metal from the precursor by itself grows at this compound face's rates, though it would soon cover the face, so such growth may be false. As the precursor lands, a ligand already lets go of much of its hold on the metal, so its binding includes that, and its first barriers aren't those of the whole molecule. Whether a search finds such a form is partly chance, and can make similar precursors' binding differ by over 2 eV. The precursor's carbon has no sink in the model's main runs, so any that stays shuts the face, and limits the growth by assumption. A lack of deposition by the precursor alone, or a window's upper end, is therefore no sign that it's stable. In the other limit, if its carbon can also become graphite with no barrier, which may be too easy, the precursor alone first goes on depositing at 150 °C in rev-vdW-DF2. Only bare C atoms and chains become graphite, so any other fragments can jam the face, and delay that by over 100 K. At 50 °C in rev-vdW-DF2; 75 °C in optB88-vdW; 100 and 175 to 200 °C in RPBE the cycles don't settle, but swing, and their mean is given. Such swings need the model's uniform layer, and may not be real. In rev-vdW-DF2 at 50 °C a dose converts or removes nearly all of the main solid in the one layer within reach, so with a deeper reach it might go on. Near or below the simulated amounts of Ni* and CH2CHCH2*, DFT's layers rebuild the face or react, so their saturation is unsure, and a real face may go on reacting.", "RPBE": 348.0}, {"member": "NiSi(111)", "note": "None up to 923 K in rev-vdW-DF2, r²SCAN+rVV10, optB88-vdW and RPBE. The cycles already deposit from 498 K in rev-vdW-DF2 (solid C), 498 K in r²SCAN+rVV10 (solid C) and 723 K in RPBE (solid C), and only the favouring of that solid keeps this from counting. How much of it would form wasn't calculated. Any metal from the precursor by itself grows at this compound face's rates, though it would soon cover the face, so such growth may be false. The precursor's carbon has no sink in the model's main runs, so any that stays shuts the face, and limits the growth by assumption. A lack of deposition by the precursor alone, or a window's upper end, is therefore no sign that it's stable. In the other limit, if its carbon can also become graphite with no barrier, which may be too easy, the precursor alone first goes on depositing at 325 °C in rev-vdW-DF2. Only bare C atoms and chains become graphite, so any other fragments can jam the face, and delay that by over 100 K. Growth counts as self-limited at 350 to 375 °C in rev-vdW-DF2; 350 °C in r²SCAN+rVV10, but may not be saturated, since at up to 100 K less the deposit rises steeply with a longer dose. In rev-vdW-DF2 at 375 to 400 °C a dose converts or removes nearly all of the main solid in the one layer within reach, so with a deeper reach it might go on."}, {"member": "NiSi₂(111)", "note": "None up to 923 K in RPBE. With shared crowding, 448 K. Any metal from the precursor by itself grows at this compound face's rates, though it would soon cover the face, so such growth may be false. The precursor's carbon has no sink in the model's main runs, so any that stays shuts the face, and limits the growth by assumption. A lack of deposition by the precursor alone, or a window's upper end, is therefore no sign that it's stable. In the other limit, if its carbon can also become graphite with no barrier, which may be too easy, the precursor alone first goes on depositing at 250 °C in rev-vdW-DF2. Only bare C atoms and chains become graphite, so any other fragments can jam the face, and delay that by over 100 K. At 225 °C in RPBE, where no growth is given, Ni starts to deposit within 200 more cycles, though perhaps not as the pure film. A functional was run so long at one temperature at most, so growth may start late at others too. At 225 °C in r²SCAN+rVV10 the cycles don't settle, but swing, and their mean is given. Such swings need the model's uniform layer, and may not be real. In rev-vdW-DF2 at 100 to 350 °C a dose converts or removes nearly all of the main solid in the one layer within reach, so with a deeper reach it might go on. Near or below the simulated amounts of Ni* and CH2CHCH2*, DFT's layers rebuild the face or react, so their saturation is unsure, and a real face may go on reacting.", "rev-vdW-DF2": 398.0, "r²SCAN+rVV10": 473.0, "optB88-vdW": 423.0}, {"member": "δ-Ni₂Si(100)", "note": "None up to 923 K in rev-vdW-DF2, r²SCAN+rVV10, optB88-vdW and RPBE. Any metal from the precursor by itself grows at this compound face's rates, though it would soon cover the face, so such growth may be false. As the precursor lands, a ligand already lets go of much of its hold on the metal, so its binding includes that, and its first barriers aren't those of the whole molecule. Whether a search finds such a form is partly chance, and can make similar precursors' binding differ by over 2 eV. The precursor's carbon has no sink in the model's main runs, so any that stays shuts the face, and limits the growth by assumption. A lack of deposition by the precursor alone, or a window's upper end, is therefore no sign that it's stable. In the other limit, if its carbon can also become graphite with no barrier, which may be too easy, the precursor alone first goes on depositing at 125 °C in rev-vdW-DF2. Only bare C atoms and chains become graphite, so any other fragments can jam the face, and delay that by over 100 K. Growth counts as self-limited at 150 °C in optB88-vdW, though it's unlimited at a lower temperature. Only thresholds tell the two apart, so it may still rise in step with the dose. In rev-vdW-DF2 at 175 to 300 °C a dose converts or removes nearly all of the main solid in the one layer within reach, so with a deeper reach it might go on. Near or below the simulated amounts of Si*, DFT's layers rebuild the face or react, so their saturation is unsure, and a real face may go on reacting."}]}, {"quantity": "the lowest temperature at which the precursor by itself goes on depositing its metal, or a carbide, nitride, oxide or phosphide of it, in K", "methods_and_checks": ["Our own mean-field simulations of thermal ALD on one face of the film, every 25 °C from 50 to 650 °C, with rate constants from plane-wave DFT: rev-vdW-DF2's structures and vibrations, and each functional's single points. Doses are 10 Pa of the precursor for 2 s and 100 Pa of each co-reactant for 10 s. optB88-vdW is close kin to rev-vdW-DF2, and RPBE has no dispersion, which can give a molecule a false barrier to landing. The model has only the film's own surface and buries free carbon only where a quantity says so, so it can miss the decomposition that ends a real window. It assumes that by-products never return, so that an uphill cycle can run, that a dose of Si or B limits itself, and that just one layer of a compound film can react in a cycle, and mixes freely. It also assumes that H and a co-reactant's own species don't crowd the precursor's, though in DFT's layers they do. Many windows rest on that, so a note gives rev-vdW-DF2's value with shared crowding where it differs. Each cycle has its own list of steps, whose choice can change a carbon-bearing precursor's growth hundreds of times, and decide whether there is any. A full layer can jam, since a step's products need their whole size in it, which can give a false lack of growth. Growth can be very sensitive to those sizes: making one residue 7% smaller cut one cycle's a hundredfold, and giving fragments that differ only in H their own sizes, in place of one, moved some onsets by over 200 K, in several functionals alike. Growth counts as the film's where it's near its composition, the precursor doesn't go on depositing with its residues, and no one foreign solid stays favoured, with over one atom a nm² of its foreign elements on the face, through all the doses (in unlimited growth, the precursor's) of the last cycle, or of most of the last ones where they swing. One usually is after some dose, so a real film may be impure. Growth doesn't count as self-limited where a longer dose of the precursor, or of a co-reactant with Al or Zn, was found to raise the deposit steeply, to several layers. All four functionals put every checked deposition from a halide, a carbonyl or RuO4 too far uphill, by about half of its enthalpy's mean size, so a lack of growth, or etching, may be false even where they agree. This model missed our pass mark against published processes (70% of each outcome right, and temperatures within 50 K, better than guessing their median and 75% in order). So did an earlier version, whose cases guided its changes. It ran at its own doses, on flat faces, and is fitted to no case, but wasn't built blind to any. Growth counted, self-limited or not, at any temperature that the paper tried, unless one foreign solid stayed favoured. The figures are rev-vdW-DF2's. Its new cases are too few for a pass. Of 6 processes that grew the metal, it grew it in 3, but all of those are just old cases with one more dose. In 6 that grew an oxide or a nitride, it grew no metal, but nothing else either. For 7 precursors, its temperatures of decomposition were a mean 219 K from the published ones (42% of the absolute temperature; +162 K with its sign), or 120 K (23%; +40 K) if their carbon can become graphite, against 85 K for guessing their median. Many of the published ones are only upper bounds, and one is disputed. On the old cases, which are no test of the changes, it grew the metal in 19 of the 24 that did (RPBE in 4, and rev-vdW-DF2 in 2 if every adsorbate crowds every other), and wrongly in 3 of the 11 that didn't. It was off by 78 K (16%; +58 K) in 18 lowest reported temperatures of growth, against 47 K for guessing, and by 267 K (50%; +255 K) in 8 of decomposition, or 126 K (24%; +37 K) with graphite, against 86 K. Temperatures outside 50 to 650 °C count as those ends, and without graphite 9 of the 15 precursors didn't decompose below 650 °C. Most of the processes that grew the metal burn the ligands of Ru, Rh or Ir, and none confirms the model's growth from a chloride, or of a silicide or an aluminide. The model also missed our pass mark on published processes for Co, Cu, Ni, Pt, W and four nitrides, with no silicide or aluminide among them. They were listed beforehand, but the model was then changed after runs on closely related cycles, and a few weren't calculated. In rev-vdW-DF2 it grew the metal in 13 of 15 that did (7 if every adsorbate crowds every other, and 4 in RPBE), though two of those were only a Cu precursor's own decomposition. The count stayed at 13 until more of nitrogen's steps were added, which made it 14, but that came after these results had been seen, so the gain is no test. It grew the metal in just 2 of 12 more that had been set aside as poorer tests. It grew a conducting nitride in 2 of 10 that did, and only from 450 °C. Of 28 that gave an oxide, another nitride or nothing, it wrongly grew the conductor in 11 (4 with that crowding), and nothing in 14. With O₂ or O₃ as the only co-reactant, all 12 processes of Co, Cu, Ni and W really gave oxides, but it gave the metal in 7. It was off by a mean 122 K (23% of the absolute temperature; +89 K with its sign) in 11 lowest reported temperatures of growth, most of all on the nitrides, against 79 K for guessing their median. In 11 temperatures of decomposition, many only bounds and none on Cu or Ni, it was off by 264 K (51%; +264 K), or 135 K (26%; +84 K) with graphite, against 66 K. Those figures count as 650 °C the 2 that didn't grow below that, and the 7 that didn't decompose (1 with graphite)."], "members": [{"member": "NiSi(010)", "note": "With shared crowding, 523 K. Any metal from the precursor by itself grows at this compound face's rates, though it would soon cover the face, so such growth may be false. As the precursor lands, a ligand already lets go of much of its hold on the metal, so its binding includes that, and its first barriers aren't those of the whole molecule. Whether a search finds such a form is partly chance, and can make similar precursors' binding differ by over 2 eV. The precursor's carbon has no sink in the model's main runs, so any that stays shuts the face, and limits the growth by assumption. A lack of deposition by the precursor alone, or a window's upper end, is therefore no sign that it's stable. In the other limit, if its carbon can also become graphite with no barrier, which may be too easy, the precursor alone first goes on depositing at 150 °C in rev-vdW-DF2. Only bare C atoms and chains become graphite, so any other fragments can jam the face, and delay that by over 100 K. Near or below the simulated amounts of Ni* and CH2CHCH2*, DFT's layers rebuild the face or react, so their saturation is unsure, and a real face may go on reacting.", "rev-vdW-DF2": 448.0, "r²SCAN+rVV10": 498.0, "optB88-vdW": 473.0, "RPBE": 473.0}, {"member": "NiSi(111)", "note": "With shared crowding, 673 K. Any metal from the precursor by itself grows at this compound face's rates, though it would soon cover the face, so such growth may be false. The precursor's carbon has no sink in the model's main runs, so any that stays shuts the face, and limits the growth by assumption. A lack of deposition by the precursor alone, or a window's upper end, is therefore no sign that it's stable. In the other limit, if its carbon can also become graphite with no barrier, which may be too easy, the precursor alone first goes on depositing at 325 °C in rev-vdW-DF2. Only bare C atoms and chains become graphite, so any other fragments can jam the face, and delay that by over 100 K.", "rev-vdW-DF2": 573.0, "r²SCAN+rVV10": 598.0, "optB88-vdW": 598.0, "RPBE": 648.0}, {"member": "NiSi₂(111)", "note": "With shared crowding, 548 K. Any metal from the precursor by itself grows at this compound face's rates, though it would soon cover the face, so such growth may be false. The precursor's carbon has no sink in the model's main runs, so any that stays shuts the face, and limits the growth by assumption. A lack of deposition by the precursor alone, or a window's upper end, is therefore no sign that it's stable. In the other limit, if its carbon can also become graphite with no barrier, which may be too easy, the precursor alone first goes on depositing at 250 °C in rev-vdW-DF2. Only bare C atoms and chains become graphite, so any other fragments can jam the face, and delay that by over 100 K. Near or below the simulated amounts of Ni* and CH2CHCH2*, DFT's layers rebuild the face or react, so their saturation is unsure, and a real face may go on reacting.", "rev-vdW-DF2": 523.0, "r²SCAN+rVV10": 523.0, "optB88-vdW": 523.0, "RPBE": 498.0}, {"member": "δ-Ni₂Si(100)", "note": "With shared crowding, 323 K. Any metal from the precursor by itself grows at this compound face's rates, though it would soon cover the face, so such growth may be false. As the precursor lands, a ligand already lets go of much of its hold on the metal, so its binding includes that, and its first barriers aren't those of the whole molecule. Whether a search finds such a form is partly chance, and can make similar precursors' binding differ by over 2 eV. The precursor's carbon has no sink in the model's main runs, so any that stays shuts the face, and limits the growth by assumption. A lack of deposition by the precursor alone, or a window's upper end, is therefore no sign that it's stable. In the other limit, if its carbon can also become graphite with no barrier, which may be too easy, the precursor alone first goes on depositing at 125 °C in rev-vdW-DF2. Only bare C atoms and chains become graphite, so any other fragments can jam the face, and delay that by over 100 K.", "rev-vdW-DF2": 398.0, "r²SCAN+rVV10": 423.0, "optB88-vdW": 398.0, "RPBE": 373.0}], "agreement": {"margin": 25.0, "all methods but RPBE": {"on_each_member's_sign": {"agree": 4, "disagree": 0}, "on_each_pair's_order": {"agree": 5, "disagree": 0, "too_close_to_tell": 1}}, "all methods": {"on_each_member's_sign": {"agree": 4, "disagree": 0}, "on_each_pair's_order": {"agree": 5, "disagree": 0, "too_close_to_tell": 1}}, "r²SCAN+rVV10 against rev-vdW-DF2": {"on_each_member's_sign": {"agree": 4, "disagree": 0}, "on_each_pair's_order": {"agree": 5, "disagree": 0, "too_close_to_tell": 1}, "mean_difference": 25.0, "mean_absolute_difference_as_percent_of_the_mean_size": 5.1, "mean_absolute_difference_in_changes_between_members_as_percent_of_their_mean_size": 25.0}, "optB88-vdW against rev-vdW-DF2": {"on_each_member's_sign": {"agree": 4, "disagree": 0}, "on_each_pair's_order": {"agree": 6, "disagree": 0}, "mean_difference": 12.5, "mean_absolute_difference_as_percent_of_the_mean_size": 2.6, "mean_absolute_difference_in_changes_between_members_as_percent_of_their_mean_size": 16.7}, "RPBE against rev-vdW-DF2": {"on_each_member's_sign": {"agree": 4, "disagree": 0}, "on_each_pair's_order": {"agree": 5, "disagree": 0, "too_close_to_tell": 1}, "mean_difference": 12.5, "mean_absolute_difference_as_percent_of_the_mean_size": 7.7, "mean_absolute_difference_in_changes_between_members_as_percent_of_their_mean_size": 58.3}}}, {"quantity": "the lowest temperature at which one dose of the precursor by itself leaves a C atom a nm² in broken ligands, in K", "methods_and_checks": ["Our own mean-field simulations of thermal ALD on one face of the film, every 25 °C from 50 to 650 °C, with rate constants from plane-wave DFT: rev-vdW-DF2's structures and vibrations, and each functional's single points. Doses are 10 Pa of the precursor for 2 s and 100 Pa of each co-reactant for 10 s. optB88-vdW is close kin to rev-vdW-DF2, and RPBE has no dispersion, which can give a molecule a false barrier to landing. The model has only the film's own surface and buries free carbon only where a quantity says so, so it can miss the decomposition that ends a real window. It assumes that by-products never return, so that an uphill cycle can run, that a dose of Si or B limits itself, and that just one layer of a compound film can react in a cycle, and mixes freely. It also assumes that H and a co-reactant's own species don't crowd the precursor's, though in DFT's layers they do. Many windows rest on that, so a note gives rev-vdW-DF2's value with shared crowding where it differs. Each cycle has its own list of steps, whose choice can change a carbon-bearing precursor's growth hundreds of times, and decide whether there is any. A full layer can jam, since a step's products need their whole size in it, which can give a false lack of growth. Growth can be very sensitive to those sizes: making one residue 7% smaller cut one cycle's a hundredfold, and giving fragments that differ only in H their own sizes, in place of one, moved some onsets by over 200 K, in several functionals alike. Growth counts as the film's where it's near its composition, the precursor doesn't go on depositing with its residues, and no one foreign solid stays favoured, with over one atom a nm² of its foreign elements on the face, through all the doses (in unlimited growth, the precursor's) of the last cycle, or of most of the last ones where they swing. One usually is after some dose, so a real film may be impure. Growth doesn't count as self-limited where a longer dose of the precursor, or of a co-reactant with Al or Zn, was found to raise the deposit steeply, to several layers. All four functionals put every checked deposition from a halide, a carbonyl or RuO4 too far uphill, by about half of its enthalpy's mean size, so a lack of growth, or etching, may be false even where they agree. This model missed our pass mark against published processes (70% of each outcome right, and temperatures within 50 K, better than guessing their median and 75% in order). So did an earlier version, whose cases guided its changes. It ran at its own doses, on flat faces, and is fitted to no case, but wasn't built blind to any. Growth counted, self-limited or not, at any temperature that the paper tried, unless one foreign solid stayed favoured. The figures are rev-vdW-DF2's. Its new cases are too few for a pass. Of 6 processes that grew the metal, it grew it in 3, but all of those are just old cases with one more dose. In 6 that grew an oxide or a nitride, it grew no metal, but nothing else either. For 7 precursors, its temperatures of decomposition were a mean 219 K from the published ones (42% of the absolute temperature; +162 K with its sign), or 120 K (23%; +40 K) if their carbon can become graphite, against 85 K for guessing their median. Many of the published ones are only upper bounds, and one is disputed. On the old cases, which are no test of the changes, it grew the metal in 19 of the 24 that did (RPBE in 4, and rev-vdW-DF2 in 2 if every adsorbate crowds every other), and wrongly in 3 of the 11 that didn't. It was off by 78 K (16%; +58 K) in 18 lowest reported temperatures of growth, against 47 K for guessing, and by 267 K (50%; +255 K) in 8 of decomposition, or 126 K (24%; +37 K) with graphite, against 86 K. Temperatures outside 50 to 650 °C count as those ends, and without graphite 9 of the 15 precursors didn't decompose below 650 °C. Most of the processes that grew the metal burn the ligands of Ru, Rh or Ir, and none confirms the model's growth from a chloride, or of a silicide or an aluminide. The model also missed our pass mark on published processes for Co, Cu, Ni, Pt, W and four nitrides, with no silicide or aluminide among them. They were listed beforehand, but the model was then changed after runs on closely related cycles, and a few weren't calculated. In rev-vdW-DF2 it grew the metal in 13 of 15 that did (7 if every adsorbate crowds every other, and 4 in RPBE), though two of those were only a Cu precursor's own decomposition. The count stayed at 13 until more of nitrogen's steps were added, which made it 14, but that came after these results had been seen, so the gain is no test. It grew the metal in just 2 of 12 more that had been set aside as poorer tests. It grew a conducting nitride in 2 of 10 that did, and only from 450 °C. Of 28 that gave an oxide, another nitride or nothing, it wrongly grew the conductor in 11 (4 with that crowding), and nothing in 14. With O₂ or O₃ as the only co-reactant, all 12 processes of Co, Cu, Ni and W really gave oxides, but it gave the metal in 7. It was off by a mean 122 K (23% of the absolute temperature; +89 K with its sign) in 11 lowest reported temperatures of growth, most of all on the nitrides, against 79 K for guessing their median. In 11 temperatures of decomposition, many only bounds and none on Cu or Ni, it was off by 264 K (51%; +264 K), or 135 K (26%; +84 K) with graphite, against 66 K. Those figures count as 650 °C the 2 that didn't grow below that, and the 7 that didn't decompose (1 with graphite)."], "members": [{"member": "NiSi(010)", "note": "Perhaps lower in rev-vdW-DF2, r²SCAN+rVV10, optB88-vdW and RPBE. With shared crowding, 373 K. Any metal from the precursor by itself grows at this compound face's rates, though it would soon cover the face, so such growth may be false. As the precursor lands, a ligand already lets go of much of its hold on the metal, so its binding includes that, and its first barriers aren't those of the whole molecule. Whether a search finds such a form is partly chance, and can make similar precursors' binding differ by over 2 eV. The precursor's carbon has no sink in the model's main runs, so any that stays shuts the face, and limits the growth by assumption. A lack of deposition by the precursor alone, or a window's upper end, is therefore no sign that it's stable. In the other limit, if its carbon can also become graphite with no barrier, which may be too easy, the precursor alone first goes on depositing at 150 °C in rev-vdW-DF2. Only bare C atoms and chains become graphite, so any other fragments can jam the face, and delay that by over 100 K. Near or below the simulated amounts of Ni* and CH2CHCH2*, DFT's layers rebuild the face or react, so their saturation is unsure, and a real face may go on reacting.", "rev-vdW-DF2": 323.0, "r²SCAN+rVV10": 323.0, "optB88-vdW": 323.0, "RPBE": 323.0}, {"member": "NiSi(111)", "note": "Perhaps lower in rev-vdW-DF2, r²SCAN+rVV10, optB88-vdW and RPBE. With shared crowding, 548 K. Any metal from the precursor by itself grows at this compound face's rates, though it would soon cover the face, so such growth may be false. The precursor's carbon has no sink in the model's main runs, so any that stays shuts the face, and limits the growth by assumption. A lack of deposition by the precursor alone, or a window's upper end, is therefore no sign that it's stable. In the other limit, if its carbon can also become graphite with no barrier, which may be too easy, the precursor alone first goes on depositing at 325 °C in rev-vdW-DF2. Only bare C atoms and chains become graphite, so any other fragments can jam the face, and delay that by over 100 K.", "rev-vdW-DF2": 323.0, "r²SCAN+rVV10": 323.0, "optB88-vdW": 323.0, "RPBE": 323.0}, {"member": "NiSi₂(111)", "note": "Perhaps lower in rev-vdW-DF2, r²SCAN+rVV10, optB88-vdW and RPBE. With shared crowding, 473 K. Any metal from the precursor by itself grows at this compound face's rates, though it would soon cover the face, so such growth may be false. The precursor's carbon has no sink in the model's main runs, so any that stays shuts the face, and limits the growth by assumption. A lack of deposition by the precursor alone, or a window's upper end, is therefore no sign that it's stable. In the other limit, if its carbon can also become graphite with no barrier, which may be too easy, the precursor alone first goes on depositing at 250 °C in rev-vdW-DF2. Only bare C atoms and chains become graphite, so any other fragments can jam the face, and delay that by over 100 K. Near or below the simulated amounts of Ni* and CH2CHCH2*, DFT's layers rebuild the face or react, so their saturation is unsure, and a real face may go on reacting.", "rev-vdW-DF2": 323.0, "r²SCAN+rVV10": 323.0, "optB88-vdW": 323.0, "RPBE": 323.0}, {"member": "δ-Ni₂Si(100)", "note": "Perhaps lower in rev-vdW-DF2, r²SCAN+rVV10, optB88-vdW and RPBE. Any metal from the precursor by itself grows at this compound face's rates, though it would soon cover the face, so such growth may be false. As the precursor lands, a ligand already lets go of much of its hold on the metal, so its binding includes that, and its first barriers aren't those of the whole molecule. Whether a search finds such a form is partly chance, and can make similar precursors' binding differ by over 2 eV. The precursor's carbon has no sink in the model's main runs, so any that stays shuts the face, and limits the growth by assumption. A lack of deposition by the precursor alone, or a window's upper end, is therefore no sign that it's stable. In the other limit, if its carbon can also become graphite with no barrier, which may be too easy, the precursor alone first goes on depositing at 125 °C in rev-vdW-DF2. Only bare C atoms and chains become graphite, so any other fragments can jam the face, and delay that by over 100 K.", "rev-vdW-DF2": 323.0, "r²SCAN+rVV10": 323.0, "optB88-vdW": 323.0, "RPBE": 323.0}], "agreement": {"margin": 25.0, "all methods but RPBE": {"on_each_member's_sign": {"agree": 4, "disagree": 0}, "on_each_pair's_order": {"agree": 0, "disagree": 0, "too_close_to_tell": 6}}, "all methods": {"on_each_member's_sign": {"agree": 4, "disagree": 0}, "on_each_pair's_order": {"agree": 0, "disagree": 0, "too_close_to_tell": 6}}, "r²SCAN+rVV10 against rev-vdW-DF2": {"on_each_member's_sign": {"agree": 4, "disagree": 0}, "on_each_pair's_order": {"agree": 0, "disagree": 0, "too_close_to_tell": 6}, "mean_difference": 0.0, "mean_absolute_difference_as_percent_of_the_mean_size": 0.0, "mean_absolute_difference_in_changes_between_members_as_percent_of_their_mean_size": null}, "optB88-vdW against rev-vdW-DF2": {"on_each_member's_sign": {"agree": 4, "disagree": 0}, "on_each_pair's_order": {"agree": 0, "disagree": 0, "too_close_to_tell": 6}, "mean_difference": 0.0, "mean_absolute_difference_as_percent_of_the_mean_size": 0.0, "mean_absolute_difference_in_changes_between_members_as_percent_of_their_mean_size": null}, "RPBE against rev-vdW-DF2": {"on_each_member's_sign": {"agree": 4, "disagree": 0}, "on_each_pair's_order": {"agree": 0, "disagree": 0, "too_close_to_tell": 6}, "mean_difference": 0.0, "mean_absolute_difference_as_percent_of_the_mean_size": 0.0, "mean_absolute_difference_in_changes_between_members_as_percent_of_their_mean_size": null}}}, {"quantity": "the lowest temperature at which the precursor by itself goes on depositing if its carbon can also become graphite with no barrier, in K", "methods_and_checks": ["Our own mean-field simulations of thermal ALD on one face of the film, every 25 °C from 50 to 650 °C, with rate constants from plane-wave DFT: rev-vdW-DF2's structures and vibrations, and each functional's single points. Doses are 10 Pa of the precursor for 2 s and 100 Pa of each co-reactant for 10 s. optB88-vdW is close kin to rev-vdW-DF2, and RPBE has no dispersion, which can give a molecule a false barrier to landing. The model has only the film's own surface and buries free carbon only where a quantity says so, so it can miss the decomposition that ends a real window. It assumes that by-products never return, so that an uphill cycle can run, that a dose of Si or B limits itself, and that just one layer of a compound film can react in a cycle, and mixes freely. It also assumes that H and a co-reactant's own species don't crowd the precursor's, though in DFT's layers they do. Many windows rest on that, so a note gives rev-vdW-DF2's value with shared crowding where it differs. Each cycle has its own list of steps, whose choice can change a carbon-bearing precursor's growth hundreds of times, and decide whether there is any. A full layer can jam, since a step's products need their whole size in it, which can give a false lack of growth. Growth can be very sensitive to those sizes: making one residue 7% smaller cut one cycle's a hundredfold, and giving fragments that differ only in H their own sizes, in place of one, moved some onsets by over 200 K, in several functionals alike. Growth counts as the film's where it's near its composition, the precursor doesn't go on depositing with its residues, and no one foreign solid stays favoured, with over one atom a nm² of its foreign elements on the face, through all the doses (in unlimited growth, the precursor's) of the last cycle, or of most of the last ones where they swing. One usually is after some dose, so a real film may be impure. Growth doesn't count as self-limited where a longer dose of the precursor, or of a co-reactant with Al or Zn, was found to raise the deposit steeply, to several layers. All four functionals put every checked deposition from a halide, a carbonyl or RuO4 too far uphill, by about half of its enthalpy's mean size, so a lack of growth, or etching, may be false even where they agree. This model missed our pass mark against published processes (70% of each outcome right, and temperatures within 50 K, better than guessing their median and 75% in order). So did an earlier version, whose cases guided its changes. It ran at its own doses, on flat faces, and is fitted to no case, but wasn't built blind to any. Growth counted, self-limited or not, at any temperature that the paper tried, unless one foreign solid stayed favoured. The figures are rev-vdW-DF2's. Its new cases are too few for a pass. Of 6 processes that grew the metal, it grew it in 3, but all of those are just old cases with one more dose. In 6 that grew an oxide or a nitride, it grew no metal, but nothing else either. For 7 precursors, its temperatures of decomposition were a mean 219 K from the published ones (42% of the absolute temperature; +162 K with its sign), or 120 K (23%; +40 K) if their carbon can become graphite, against 85 K for guessing their median. Many of the published ones are only upper bounds, and one is disputed. On the old cases, which are no test of the changes, it grew the metal in 19 of the 24 that did (RPBE in 4, and rev-vdW-DF2 in 2 if every adsorbate crowds every other), and wrongly in 3 of the 11 that didn't. It was off by 78 K (16%; +58 K) in 18 lowest reported temperatures of growth, against 47 K for guessing, and by 267 K (50%; +255 K) in 8 of decomposition, or 126 K (24%; +37 K) with graphite, against 86 K. Temperatures outside 50 to 650 °C count as those ends, and without graphite 9 of the 15 precursors didn't decompose below 650 °C. Most of the processes that grew the metal burn the ligands of Ru, Rh or Ir, and none confirms the model's growth from a chloride, or of a silicide or an aluminide. The model also missed our pass mark on published processes for Co, Cu, Ni, Pt, W and four nitrides, with no silicide or aluminide among them. They were listed beforehand, but the model was then changed after runs on closely related cycles, and a few weren't calculated. In rev-vdW-DF2 it grew the metal in 13 of 15 that did (7 if every adsorbate crowds every other, and 4 in RPBE), though two of those were only a Cu precursor's own decomposition. The count stayed at 13 until more of nitrogen's steps were added, which made it 14, but that came after these results had been seen, so the gain is no test. It grew the metal in just 2 of 12 more that had been set aside as poorer tests. It grew a conducting nitride in 2 of 10 that did, and only from 450 °C. Of 28 that gave an oxide, another nitride or nothing, it wrongly grew the conductor in 11 (4 with that crowding), and nothing in 14. With O₂ or O₃ as the only co-reactant, all 12 processes of Co, Cu, Ni and W really gave oxides, but it gave the metal in 7. It was off by a mean 122 K (23% of the absolute temperature; +89 K with its sign) in 11 lowest reported temperatures of growth, most of all on the nitrides, against 79 K for guessing their median. In 11 temperatures of decomposition, many only bounds and none on Cu or Ni, it was off by 264 K (51%; +264 K), or 135 K (26%; +84 K) with graphite, against 66 K. Those figures count as 650 °C the 2 that didn't grow below that, and the 7 that didn't decompose (1 with graphite)."], "members": [{"member": "NiSi(010)", "note": "With shared crowding, 523 K. Any metal from the precursor by itself grows at this compound face's rates, though it would soon cover the face, so such growth may be false. As the precursor lands, a ligand already lets go of much of its hold on the metal, so its binding includes that, and its first barriers aren't those of the whole molecule. Whether a search finds such a form is partly chance, and can make similar precursors' binding differ by over 2 eV. The precursor's carbon has no sink in the model's main runs, so any that stays shuts the face, and limits the growth by assumption. A lack of deposition by the precursor alone, or a window's upper end, is therefore no sign that it's stable. In the other limit, if its carbon can also become graphite with no barrier, which may be too easy, the precursor alone first goes on depositing at 150 °C in rev-vdW-DF2. Only bare C atoms and chains become graphite, so any other fragments can jam the face, and delay that by over 100 K. Near or below the simulated amounts of Ni* and CH2CHCH2*, DFT's layers rebuild the face or react, so their saturation is unsure, and a real face may go on reacting.", "rev-vdW-DF2": 423.0, "r²SCAN+rVV10": 448.0, "optB88-vdW": 423.0, "RPBE": 498.0}, {"member": "NiSi(111)", "note": "With shared crowding, 673 K. Any metal from the precursor by itself grows at this compound face's rates, though it would soon cover the face, so such growth may be false. The precursor's carbon has no sink in the model's main runs, so any that stays shuts the face, and limits the growth by assumption. A lack of deposition by the precursor alone, or a window's upper end, is therefore no sign that it's stable. In the other limit, if its carbon can also become graphite with no barrier, which may be too easy, the precursor alone first goes on depositing at 325 °C in rev-vdW-DF2. Only bare C atoms and chains become graphite, so any other fragments can jam the face, and delay that by over 100 K.", "rev-vdW-DF2": 598.0, "r²SCAN+rVV10": 598.0, "optB88-vdW": 598.0, "RPBE": 623.0}, {"member": "NiSi₂(111)", "note": "With shared crowding, 548 K. Any metal from the precursor by itself grows at this compound face's rates, though it would soon cover the face, so such growth may be false. The precursor's carbon has no sink in the model's main runs, so any that stays shuts the face, and limits the growth by assumption. A lack of deposition by the precursor alone, or a window's upper end, is therefore no sign that it's stable. In the other limit, if its carbon can also become graphite with no barrier, which may be too easy, the precursor alone first goes on depositing at 250 °C in rev-vdW-DF2. Only bare C atoms and chains become graphite, so any other fragments can jam the face, and delay that by over 100 K. Near or below the simulated amounts of Ni* and CH2CHCH2*, DFT's layers rebuild the face or react, so their saturation is unsure, and a real face may go on reacting.", "rev-vdW-DF2": 523.0, "r²SCAN+rVV10": 523.0, "optB88-vdW": 523.0, "RPBE": 498.0}, {"member": "δ-Ni₂Si(100)", "note": "With shared crowding, 323 K. Any metal from the precursor by itself grows at this compound face's rates, though it would soon cover the face, so such growth may be false. As the precursor lands, a ligand already lets go of much of its hold on the metal, so its binding includes that, and its first barriers aren't those of the whole molecule. Whether a search finds such a form is partly chance, and can make similar precursors' binding differ by over 2 eV. The precursor's carbon has no sink in the model's main runs, so any that stays shuts the face, and limits the growth by assumption. A lack of deposition by the precursor alone, or a window's upper end, is therefore no sign that it's stable. In the other limit, if its carbon can also become graphite with no barrier, which may be too easy, the precursor alone first goes on depositing at 125 °C in rev-vdW-DF2. Only bare C atoms and chains become graphite, so any other fragments can jam the face, and delay that by over 100 K.", "rev-vdW-DF2": 398.0, "r²SCAN+rVV10": 423.0, "optB88-vdW": 398.0, "RPBE": 373.0}], "agreement": {"margin": 25.0, "all methods but RPBE": {"on_each_member's_sign": {"agree": 4, "disagree": 0}, "on_each_pair's_order": {"agree": 5, "disagree": 0, "too_close_to_tell": 1}}, "all methods": {"on_each_member's_sign": {"agree": 4, "disagree": 0}, "on_each_pair's_order": {"agree": 4, "disagree": 0, "too_close_to_tell": 2}}, "r²SCAN+rVV10 against rev-vdW-DF2": {"on_each_member's_sign": {"agree": 4, "disagree": 0}, "on_each_pair's_order": {"agree": 5, "disagree": 0, "too_close_to_tell": 1}, "mean_difference": 12.5, "mean_absolute_difference_as_percent_of_the_mean_size": 2.6, "mean_absolute_difference_in_changes_between_members_as_percent_of_their_mean_size": 14.3}, "optB88-vdW against rev-vdW-DF2": {"on_each_member's_sign": {"agree": 4, "disagree": 0}, "on_each_pair's_order": {"agree": 5, "disagree": 0, "too_close_to_tell": 1}, "mean_difference": 0.0, "mean_absolute_difference_as_percent_of_the_mean_size": 0.0, "mean_absolute_difference_in_changes_between_members_as_percent_of_their_mean_size": 0.0}, "RPBE against rev-vdW-DF2": {"on_each_member's_sign": {"agree": 4, "disagree": 0}, "on_each_pair's_order": {"agree": 4, "disagree": 0, "too_close_to_tell": 2}, "mean_difference": 12.5, "mean_absolute_difference_as_percent_of_the_mean_size": 7.7, "mean_absolute_difference_in_changes_between_members_as_percent_of_their_mean_size": 50.0}}}, {"quantity": "the width of the film's window of self-limited growth up to 400 °C, in K (25 for each temperature in it)", "methods_and_checks": ["Our own mean-field simulations of thermal ALD on one face of the film, every 25 °C from 50 to 650 °C, with rate constants from plane-wave DFT: rev-vdW-DF2's structures and vibrations, and each functional's single points. Doses are 10 Pa of the precursor for 2 s and 100 Pa of each co-reactant for 10 s. optB88-vdW is close kin to rev-vdW-DF2, and RPBE has no dispersion, which can give a molecule a false barrier to landing. The model has only the film's own surface and buries free carbon only where a quantity says so, so it can miss the decomposition that ends a real window. It assumes that by-products never return, so that an uphill cycle can run, that a dose of Si or B limits itself, and that just one layer of a compound film can react in a cycle, and mixes freely. It also assumes that H and a co-reactant's own species don't crowd the precursor's, though in DFT's layers they do. Many windows rest on that, so a note gives rev-vdW-DF2's value with shared crowding where it differs. Each cycle has its own list of steps, whose choice can change a carbon-bearing precursor's growth hundreds of times, and decide whether there is any. A full layer can jam, since a step's products need their whole size in it, which can give a false lack of growth. Growth can be very sensitive to those sizes: making one residue 7% smaller cut one cycle's a hundredfold, and giving fragments that differ only in H their own sizes, in place of one, moved some onsets by over 200 K, in several functionals alike. Growth counts as the film's where it's near its composition, the precursor doesn't go on depositing with its residues, and no one foreign solid stays favoured, with over one atom a nm² of its foreign elements on the face, through all the doses (in unlimited growth, the precursor's) of the last cycle, or of most of the last ones where they swing. One usually is after some dose, so a real film may be impure. Growth doesn't count as self-limited where a longer dose of the precursor, or of a co-reactant with Al or Zn, was found to raise the deposit steeply, to several layers. All four functionals put every checked deposition from a halide, a carbonyl or RuO4 too far uphill, by about half of its enthalpy's mean size, so a lack of growth, or etching, may be false even where they agree. This model missed our pass mark against published processes (70% of each outcome right, and temperatures within 50 K, better than guessing their median and 75% in order). So did an earlier version, whose cases guided its changes. It ran at its own doses, on flat faces, and is fitted to no case, but wasn't built blind to any. Growth counted, self-limited or not, at any temperature that the paper tried, unless one foreign solid stayed favoured. The figures are rev-vdW-DF2's. Its new cases are too few for a pass. Of 6 processes that grew the metal, it grew it in 3, but all of those are just old cases with one more dose. In 6 that grew an oxide or a nitride, it grew no metal, but nothing else either. For 7 precursors, its temperatures of decomposition were a mean 219 K from the published ones (42% of the absolute temperature; +162 K with its sign), or 120 K (23%; +40 K) if their carbon can become graphite, against 85 K for guessing their median. Many of the published ones are only upper bounds, and one is disputed. On the old cases, which are no test of the changes, it grew the metal in 19 of the 24 that did (RPBE in 4, and rev-vdW-DF2 in 2 if every adsorbate crowds every other), and wrongly in 3 of the 11 that didn't. It was off by 78 K (16%; +58 K) in 18 lowest reported temperatures of growth, against 47 K for guessing, and by 267 K (50%; +255 K) in 8 of decomposition, or 126 K (24%; +37 K) with graphite, against 86 K. Temperatures outside 50 to 650 °C count as those ends, and without graphite 9 of the 15 precursors didn't decompose below 650 °C. Most of the processes that grew the metal burn the ligands of Ru, Rh or Ir, and none confirms the model's growth from a chloride, or of a silicide or an aluminide. The model also missed our pass mark on published processes for Co, Cu, Ni, Pt, W and four nitrides, with no silicide or aluminide among them. They were listed beforehand, but the model was then changed after runs on closely related cycles, and a few weren't calculated. In rev-vdW-DF2 it grew the metal in 13 of 15 that did (7 if every adsorbate crowds every other, and 4 in RPBE), though two of those were only a Cu precursor's own decomposition. The count stayed at 13 until more of nitrogen's steps were added, which made it 14, but that came after these results had been seen, so the gain is no test. It grew the metal in just 2 of 12 more that had been set aside as poorer tests. It grew a conducting nitride in 2 of 10 that did, and only from 450 °C. Of 28 that gave an oxide, another nitride or nothing, it wrongly grew the conductor in 11 (4 with that crowding), and nothing in 14. With O₂ or O₃ as the only co-reactant, all 12 processes of Co, Cu, Ni and W really gave oxides, but it gave the metal in 7. It was off by a mean 122 K (23% of the absolute temperature; +89 K with its sign) in 11 lowest reported temperatures of growth, most of all on the nitrides, against 79 K for guessing their median. In 11 temperatures of decomposition, many only bounds and none on Cu or Ni, it was off by 264 K (51%; +264 K), or 135 K (26%; +84 K) with graphite, against 66 K. Those figures count as 650 °C the 2 that didn't grow below that, and the 7 that didn't decompose (1 with graphite)."], "members": [{"member": "NiSi(010)", "note": "At 75 °C in RPBE the deposit's ratio of Si to Ni is over an eighth off 1, so some or all of it is another silicide or the metal, though it counts as NiSi. Any metal from the precursor by itself grows at this compound face's rates, though it would soon cover the face, so such growth may be false. As the precursor lands, a ligand already lets go of much of its hold on the metal, so its binding includes that, and its first barriers aren't those of the whole molecule. Whether a search finds such a form is partly chance, and can make similar precursors' binding differ by over 2 eV. The precursor's carbon has no sink in the model's main runs, so any that stays shuts the face, and limits the growth by assumption. A lack of deposition by the precursor alone, or a window's upper end, is therefore no sign that it's stable. In the other limit, if its carbon can also become graphite with no barrier, which may be too easy, the precursor alone first goes on depositing at 150 °C in rev-vdW-DF2. Only bare C atoms and chains become graphite, so any other fragments can jam the face, and delay that by over 100 K. At 50 °C in rev-vdW-DF2; 75 °C in optB88-vdW; 100 and 175 to 200 °C in RPBE the cycles don't settle, but swing, and their mean is given. Such swings need the model's uniform layer, and may not be real. In rev-vdW-DF2 at 50 °C a dose converts or removes nearly all of the main solid in the one layer within reach, so with a deeper reach it might go on. Near or below the simulated amounts of Ni* and CH2CHCH2*, DFT's layers rebuild the face or react, so their saturation is unsure, and a real face may go on reacting.", "rev-vdW-DF2": 0.0, "r²SCAN+rVV10": 0.0, "optB88-vdW": 0.0, "RPBE": 25.0}, {"member": "NiSi(111)", "note": "Any metal from the precursor by itself grows at this compound face's rates, though it would soon cover the face, so such growth may be false. The precursor's carbon has no sink in the model's main runs, so any that stays shuts the face, and limits the growth by assumption. A lack of deposition by the precursor alone, or a window's upper end, is therefore no sign that it's stable. In the other limit, if its carbon can also become graphite with no barrier, which may be too easy, the precursor alone first goes on depositing at 325 °C in rev-vdW-DF2. Only bare C atoms and chains become graphite, so any other fragments can jam the face, and delay that by over 100 K. Growth counts as self-limited at 350 to 375 °C in rev-vdW-DF2; 350 °C in r²SCAN+rVV10, but may not be saturated, since at up to 100 K less the deposit rises steeply with a longer dose. In rev-vdW-DF2 at 375 to 400 °C a dose converts or removes nearly all of the main solid in the one layer within reach, so with a deeper reach it might go on.", "rev-vdW-DF2": 0.0, "r²SCAN+rVV10": 0.0, "optB88-vdW": 0.0, "RPBE": 0.0}, {"member": "NiSi₂(111)", "note": "Any metal from the precursor by itself grows at this compound face's rates, though it would soon cover the face, so such growth may be false. The precursor's carbon has no sink in the model's main runs, so any that stays shuts the face, and limits the growth by assumption. A lack of deposition by the precursor alone, or a window's upper end, is therefore no sign that it's stable. In the other limit, if its carbon can also become graphite with no barrier, which may be too easy, the precursor alone first goes on depositing at 250 °C in rev-vdW-DF2. Only bare C atoms and chains become graphite, so any other fragments can jam the face, and delay that by over 100 K. At 225 °C in RPBE, where no growth is given, Ni starts to deposit within 200 more cycles, though perhaps not as the pure film. A functional was run so long at one temperature at most, so growth may start late at others too. At 225 °C in r²SCAN+rVV10 the cycles don't settle, but swing, and their mean is given. Such swings need the model's uniform layer, and may not be real. In rev-vdW-DF2 at 100 to 350 °C a dose converts or removes nearly all of the main solid in the one layer within reach, so with a deeper reach it might go on. Near or below the simulated amounts of Ni* and CH2CHCH2*, DFT's layers rebuild the face or react, so their saturation is unsure, and a real face may go on reacting.", "rev-vdW-DF2": 50.0, "r²SCAN+rVV10": 50.0, "optB88-vdW": 25.0, "RPBE": 0.0}, {"member": "δ-Ni₂Si(100)", "note": "Any metal from the precursor by itself grows at this compound face's rates, though it would soon cover the face, so such growth may be false. As the precursor lands, a ligand already lets go of much of its hold on the metal, so its binding includes that, and its first barriers aren't those of the whole molecule. Whether a search finds such a form is partly chance, and can make similar precursors' binding differ by over 2 eV. The precursor's carbon has no sink in the model's main runs, so any that stays shuts the face, and limits the growth by assumption. A lack of deposition by the precursor alone, or a window's upper end, is therefore no sign that it's stable. In the other limit, if its carbon can also become graphite with no barrier, which may be too easy, the precursor alone first goes on depositing at 125 °C in rev-vdW-DF2. Only bare C atoms and chains become graphite, so any other fragments can jam the face, and delay that by over 100 K. Growth counts as self-limited at 150 °C in optB88-vdW, though it's unlimited at a lower temperature. Only thresholds tell the two apart, so it may still rise in step with the dose. In rev-vdW-DF2 at 175 to 300 °C a dose converts or removes nearly all of the main solid in the one layer within reach, so with a deeper reach it might go on. Near or below the simulated amounts of Si*, DFT's layers rebuild the face or react, so their saturation is unsure, and a real face may go on reacting.", "rev-vdW-DF2": 0.0, "r²SCAN+rVV10": 0.0, "optB88-vdW": 0.0, "RPBE": 0.0}], "agreement": {"margin": 25.0, "all methods but RPBE": {"on_each_member's_sign": {"agree": 0, "disagree": 0, "too_close_to_tell": 4}, "on_each_pair's_order": {"agree": 0, "disagree": 0, "too_close_to_tell": 6}}, "all methods": {"on_each_member's_sign": {"agree": 0, "disagree": 0, "too_close_to_tell": 4}, "on_each_pair's_order": {"agree": 0, "disagree": 0, "too_close_to_tell": 6}}, "r²SCAN+rVV10 against rev-vdW-DF2": {"on_each_member's_sign": {"agree": 1, "disagree": 0, "too_close_to_tell": 3}, "on_each_pair's_order": {"agree": 3, "disagree": 0, "too_close_to_tell": 3}, "mean_difference": 0.0, "mean_absolute_difference_as_percent_of_the_mean_size": null, "mean_absolute_difference_in_changes_between_members_as_percent_of_their_mean_size": null}, "optB88-vdW against rev-vdW-DF2": {"on_each_member's_sign": {"agree": 0, "disagree": 0, "too_close_to_tell": 4}, "on_each_pair's_order": {"agree": 0, "disagree": 0, "too_close_to_tell": 6}, "mean_difference": -6.25, "mean_absolute_difference_as_percent_of_the_mean_size": null, "mean_absolute_difference_in_changes_between_members_as_percent_of_their_mean_size": null}, "RPBE against rev-vdW-DF2": {"on_each_member's_sign": {"agree": 0, "disagree": 0, "too_close_to_tell": 4}, "on_each_pair's_order": {"agree": 0, "disagree": 0, "too_close_to_tell": 6}, "mean_difference": -6.25, "mean_absolute_difference_as_percent_of_the_mean_size": null, "mean_absolute_difference_in_changes_between_members_as_percent_of_their_mean_size": null}}}]}